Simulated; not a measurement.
{"formula": "Sr2WN3", "space_group": "P-1", "property": "Bader charges", "method": {"name": "r²SCAN, with Bader's analysis of the density", "program": "our DFT code", "known_error": "In our tests on over 100 crystals, our DFT code's and VASP's mean charges of an element differed by 0.01 e in the median, and by about 0.3 e at most, in perchlorates, where our DFT code's match a calculation with all the electrons."}, "notes": ["Sites are numbered by element in the order of the structure's list, and are given only where an element's atoms differ by 0.05 e or more.", "A Bader charge is not an oxidation state: in a salt it's usually smaller, and in an alloy it also counts how the atoms share the space.", "Our own script averages the atoms' charges, and gives any maximum of the density on a bond between two like atoms of a non-metal or metalloid to those atoms.", "The values leave out spin–orbit coupling.", "The remaining notes are on the crystal's structure and ground state.", "The gap in r²SCAN is typically 20 to 30% too narrow, by our tests."], "values": {"mean_charges_e": {"Sr": 1.51, "W": 1.91, "N": -1.64}, "charges_of_unlike_sites_e": {"N1": -1.69, "N2": -1.63, "N3": -1.61}, "mean_basin_volumes_Å3": {"Sr": 18.0, "W": 13.9, "N": 17.9}}, "structure": {"cell": {"a": 5.939, "b": 6.154, "c": 6.884, "alpha": 72.69, "beta": 68.51, "gamma": 63.92}, "sites": [["Sr", "2i", 0.0822, 0.1923, 0.1815], ["Sr", "2i", 0.3457, 0.5648, 0.2892], ["W", "2i", 0.3482, 0.0629, 0.6935], ["N", "2i", 0.0988, 0.3662, 0.7548], ["N", "2i", 0.3129, 0.9036, 0.4917], ["N", "2i", 0.4106, 0.829, 0.9239]], "relaxed_in": "r²SCAN", "starting_structure": "a guess, made by putting other elements into another crystal's structure, and relaxing or resizing it with learned potentials"}, "ground_state": {"method": "r²SCAN", "program": "our DFT code", "energy_above_hull_meV_per_atom": 31, "magnetic_order": "none"}, "run_times": {"this_property": ["Our DFT code, r²SCAN single point with Bader charges (12 atoms, 210 k-points): 12 s on 16 vCPUs (AMD EPYC)."]}}